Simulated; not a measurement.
{"property": "ideal tensile strength", "host": "GaSb", "host_structure": "zinc-blende", "load": "tension along [1 0 0]", "series": ["Ideal strengths of zinc-blende GaSb", "The ideal strength of zinc-blende crystals in tension along [1 0 0]"], "definition": "The crystal is stretched along [1 0 0], which is z, with its atoms and the other five stresses relaxed. The x axis is along [0 1 0]. The ideal strength is the first peak of the true stress against the engineering strain, along a path that keeps the cell's periodicity and the symmetry that the load leaves. It is an upper bound for a crystal with no defects, and real ones usually fail far below it.", "method": "r²SCAN, PBEsol and RPBE each relaxed the crystal and followed its own path, in VASP 6.6.1 (a patched build), in a cell of 2 atoms with 4,096 k-points and Gaussian smearing of 0.1 eV. All values are from plane waves to 600 eV and the PAW datasets Ga_h and Sb_d_GW. Stresses were corrected for the basis's Pulay stress. An optimiser of ours relaxed whatever the load's symmetry leaves free, until what was left should change the stress by about 1% or 0.02 GPa, though a point, even the peak, can be some 6% high where the crystal is about to give way. The highest point was then nudged, within that symmetry, and relaxed again more tightly. A fall of under 2% or 0.03 GPa isn't counted as a peak. The peak is the highest calculated point, so its strain can be off by half a step, and its stress can be about 2% low. HSE06 is a single point at r²SCAN's peak, on 125 k-points. Its stress is the slope of its energy along that path, with r²SCAN's change to the finer mesh added, so it only estimates its own peak. The runs had no spin, and at the highest stress a start from parallel moments found no lower state. r²SCAN's path was tested near its highest stress, and further back if it was unstable there. The test took the phonons by finite displacements (Phonopy), at the 16 wavevectors of a supercell of 32 atoms with 54 k-points, and long waves in every direction from the elastic constants under that stress. It misses instabilities at other wavevectors, and any that has healed by that strain. Wavevectors are in the conventional cell's reciprocal vectors. Gaps are those on the k-mesh. There is no spin–orbit coupling, zero-point motion or temperature.", "known_errors": "On the cases calculated so far, the main method missed its check against published measurements, most of them taken from abstracts or at second hand: the limit in tension should be at least the strength of the best whiskers, nanowires and sheets, and was 2.4 times that at the median of 31 axes. But it was over 10% below in 5, mostly fcc metals along [1 1 0], whose measurements are themselves doubtful. Over all, the order was right in 84% of the pairs whose measurements differ by over 30%. In a sample of cases, a finer k-mesh with less smearing moved most peaks by under 1%, but several metals' by up to 7%. Where a curve pauses, the mesh can also decide whether that pause counts as the first peak, and so change the value severalfold. Single points in a second code, our DFT code, on the same structures gave most peak stresses within 2%, and all over 1 GPa within 6%. Where PBEsol's peak was estimated in the same way as HSE06's, as a test, it missed that functional's own by 1% at the median, but by over 10% in a few cases.", "doubts": ["Some of these results are doubtful; see the notes after them."], "peak_stress_GPa": {"r2SCAN": 13.6, "PBEsol": 11.7, "RPBE": 10.1, "HSE06": 14.6}, "agreement": "The methods span 4.5 GPa, or 36% of their mean size.", "strain_at_the_peak_percent": {"r2SCAN": 27.5, "PBEsol": 25.0, "RPBE": 27.5}, "how_the_path_ends": {"r2SCAN, PBEsol and RPBE": "The stress passes through a smooth peak."}, "earlier_instability": "In r²SCAN no tested phonon or long wave is clearly unstable at a strain of 25.0%, where the stress is 97% of its highest.", "peak_stress_over_modulus_under_this_load_r2SCAN": 0.214, "unstrained_crystal": {"space_group": "F-43m (216)", "conventional_cell_to_which_the_indices_refer": {"r2SCAN": {"a_ang": 6.135}, "PBEsol": {"a_ang": 6.113}, "RPBE": {"a_ang": 6.283}}, "modulus_under_this_load_from_the_elastic_constants_r2SCAN_GPa": 64, "the_same_from_a_parabola_through_the_path's_first_three_points_r2SCAN_GPa": 63, "structure_r2SCAN": {"cell_ang": [[3.068, 3.068, 0.0], [0.0, 3.068, 3.068], [3.068, 0.0, 3.068]], "atoms_ang": ["Ga 0.000 0.000 0.000", "Sb 1.534 1.534 1.534"]}}, "path_r2SCAN": {"columns": ["strain_percent", "stress_GPa", "energy_meV_per_atom", "volume_change_percent", "strain_along_x_percent", "strain_along_y_percent", "the_Ga–Sb_bond_that_stretches_most_ang", "gap_eV"], "rows": ["0.0 | 0.01 | 0.0 | 0.0 | 0.0 | 0.0 | 2.657 | 0.38", "1.0 | 0.65 | 0.6 | 0.4 | -0.3 | -0.3 | 2.66 | 0.32", "2.5 | 1.64 | 3.6 | 1.0 | -0.7 | -0.7 | 2.666 | 0.23", "5.0 | 3.35 | 14.6 | 2.2 | -1.3 | -1.3 | 2.678 | 0.0", "7.5 | 5.07 | 33.0 | 3.5 | -1.9 | -1.9 | 2.692 | 0.0", "10.0 | 6.76 | 58.5 | 4.8 | -2.4 | -2.4 | 2.708 | 0.0", "12.5 | 8.31 | 90.7 | 6.3 | -2.8 | -2.8 | 2.725 | 0.0", "15.0 | 9.73 | 128.9 | 7.8 | -3.2 | -3.2 | 2.742 | 0.0", "17.5 | 11.0 | 172.6 | 9.3 | -3.5 | -3.5 | 2.762 | 0.0", "20.0 | 12.0 | 220.6 | 11.0 | -3.8 | -3.8 | 2.782 | 0.0", "22.5 | 12.7 | 271.7 | 12.2 | -4.3 | -4.3 | 2.8 | 0.0", "25.0 | 13.2 | 324.9 | 13.4 | -4.8 | -4.8 | 2.818 | 0.0", "27.5 | 13.6 | 379.6 | 14.6 | -5.2 | -5.2 | 2.838 | 0.0", "30.0 | 13.6 | 434.5 | 15.3 | -5.8 | -5.8 | 2.855 | 0.0", "32.5 | 13.0 | 487.0 | 14.7 | -7.0 | -7.0 | 2.864 | 0.0"]}, "tests_of_stability_r2SCAN": {"columns": ["strain_percent", "lowest_phonon", "stiffness_of_the_softest_long_wave_GPa"], "rows": ["25.0 | 1.24 THz at q = (0, 0.5, -0.5) | 4.4"]}, "path_PBEsol_strain_percent_and_stress_GPa": "0.0 0.01; 1.0 0.59; 2.5 1.5; 5.0 3.06; 7.5 4.63; 10.0 6.12; 12.5 7.54; 15.0 8.82; 17.5 9.84; 20.0 10.6; 22.5 11.3; 25.0 11.7; 27.5 11.6; 30.0 10.8", "path_RPBE_strain_percent_and_stress_GPa": "0.0 -0.03; 1.0 0.51; 2.5 1.32; 5.0 2.68; 7.5 4.02; 10.0 5.26; 12.5 6.43; 15.0 7.47; 17.5 8.34; 20.0 9.0; 22.5 9.52; 25.0 9.91; 27.5 10.1; 30.0 10.0; 32.5 9.37", "at_the_highest_stress_r2SCAN": {"space_group": "I-4m2 (119)", "stresses_xx_yy_zz_yz_xz_xy_GPa_tension_positive": [0.0, 0.0, 13.6, 0.0, 0.0, 0.0], "bonds_in_the_cell_with_their_lengths_unstrained_and_here_ang": ["4 Ga–Sb: 2.66 to 2.84"], "structure": {"cell_ang": [[2.908, 2.908, 0.0], [0.0, 2.908, 3.911], [2.908, 0.0, 3.911]], "atoms_ang": ["Ga 0.000 0.000 0.000", "Sb 1.454 1.454 1.956"]}}, "gaps_there_on_HSE06's_mesh_eV": {"HSE06": 0.0, "r2SCAN": 0.0}, "notes_on_the_results": {"doubts": ["HSE06's estimate is rough, since on its coarser k-mesh the same estimate of r²SCAN's own stress is 12% off."]}, "run_times": ["r²SCAN relaxation of the crystal, in VASP (2 atoms): 235 s on 16 vCPUs (AMD EPYC).", "r²SCAN relaxations along the path, in VASP, 2 runs (2 atoms): 451 to 1,303 s each on 16 vCPUs (AMD EPYC, Intel Xeon).", "r²SCAN single point at the peak, and a trial of moments, in VASP (2 atoms): 371 s on 16 vCPUs (AMD EPYC).", "HSE06 single point at the peak, in VASP (2 atoms): 1,775 s on 32 vCPUs (Intel Xeon).", "r²SCAN single point at the peak, in VASP (2 atoms): 34 s on 16 vCPUs (AMD EPYC).", "r²SCAN phonons and stiffness of the unstrained crystal, in VASP (32 atoms): 6,868 s on 32 vCPUs (Intel Xeon).", "r²SCAN phonons and stiffness of the strained crystal, in VASP (32 atoms): 16,423 s on 32 vCPUs (AMD EPYC).", "PBEsol relaxation of the crystal, in VASP (2 atoms): 38 s on 16 vCPUs (AMD EPYC).", "PBEsol relaxations along the path, in VASP (2 atoms): 528 s on 16 vCPUs (AMD EPYC).", "RPBE relaxation of the crystal, in VASP (2 atoms): 53 s on 16 vCPUs (AMD EPYC).", "RPBE relaxations along the path, in VASP (2 atoms): 569 s on 16 vCPUs (AMD EPYC)."]}